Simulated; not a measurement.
{"material": "Pm-3m CsCl(110) on F-43m BAs(110)", "family": "junctions of semiconductors and insulators", "design": {"substrate": "BAs", "film": "CsCl", "fit": 1}, "method": "One abrupt interface between two stoichiometric slabs in vacuum, at 0 K, with the film strained to the substrate. Indices are on the axes of each space group's standard setting. Each crystal was relaxed beforehand in r²SCAN+rVV10 in VASP. The learned potential PET-MAD ranked its faces and endings, and with D3 chose the arrangement, and but for magnetic metals and some other magnets set the film's thinning and inner displacements and each slab's far face, which DFT holds as they are. r²SCAN+rVV10 in our DFT code (PAW, 480 eV, dipole correction) relaxed up to 6 Å on each side of the interface, and the same atoms of each slab alone, for up to three pairs of endings. The values are those of the pair with the highest work of separation less the cost of its two cuts, which is the potential's less what the bare slabs gain in DFT. Band edges are those of the unstrained bulk crystals in HSE06, plus any spin–orbit shift from r²SCAN in VASP, lined up by the atoms' potentials in each slab's middle, and followed to the interface along any field there.", "check_against_measurements": {"summary": "The valence offsets were compared with published measurements on 103 pairs, whatever face was measured, and the conduction offsets on 40, many of them derived from measured gaps. They were 0.91 and 0.93 eV off (root mean square). Half of the valence offsets were within 0.38 eV, but 19 missed by over 1 eV, and the worst by 3.9 eV. Sorted afterwards, those with a face that is said to be made neutral by a partly filled plane, or with a warning of a field, did no better than predicting no change, and those with a gap of over 6 eV were about 1.2 eV off. The work and the dipole are unchecked. About a fifth of the library was added after this comparison: most of its magnets, ordered alloys and semimetals, every crystal of over 24 atoms, and those with Pr, Nd or a noble gas.", "properties": {"valence offset": {"bar": "missed, with a mean error in a change of 0.92 eV, against a bar of 0.35 and 1.76 for predicting no change", "least_change_taken_as_resolved": "0.95 eV"}, "conduction offset": {"bar": "missed, with a mean error in a change of 0.70 eV, against a bar of 0.35 and 1.42 for predicting no change", "least_change_taken_as_resolved": "0.95 eV"}}}, "known_limit": "Our DFT code often warns that a k-mesh, which is shifted off Γ, lacks the crystal's symmetry. For 107 bulk crystals with that warning, the HSE06 gaps were within 0.1 eV of VASP's. Its effect on the slabs is untested.", "warnings": ["Nothing tests how far the two crystals would react in time, or whether this interface could be grown. Other faces, endings or oxygen contents can give very different values."], "substrate": {"formula": "BAs", "space_group": "F-43m", "lattice_lengths_A": [4.78, 4.78, 4.78], "face": "(110)", "cells_in_the_ending": 1, "outer_planes_before_relaxing": "BAs, BAs at 1.7 Å", "on_the_relaxed_bare_face": "each element's outermost atom lies at a depth of 0.0 Å for As and 0.5 Å for B", "hse06_gap_eV": 1.75, "r2scan_rvv10_gap_without_spin_orbit_coupling_eV": 1.34, "spin_orbit_coupling_included": true, "bare_ionisation_energy_eV": 5.45, "bare_electron_affinity_eV": 3.69}, "film": {"formula": "CsCl", "space_group": "Pm-3m", "lattice_lengths_A": [4.092, 4.092, 4.092], "face": "(110)", "cells_in_the_ending": 1, "outer_planes_before_relaxing": "CsCl, CsCl at 2.9 Å", "on_the_relaxed_bare_face": "each element's outermost atom lies at a depth of 0.0 Å for Cs and 0.0 Å for Cl", "note": "The lattice lengths are the unstrained crystal's, and the bare levels the strained film's.", "hse06_gap_eV": 6.59, "r2scan_rvv10_gap_without_spin_orbit_coupling_eV": 5.82, "spin_orbit_coupling_included": true, "bare_ionisation_energy_eV": 6.51, "bare_electron_affinity_eV": -0.08}, "fit": "2 cells of CsCl(110) on 3 of BAs(110), with [1-10] along [1-1-2], in 48.5 Å² and 112 atoms; the film is strained by +1.2% and +1.2% in the plane and −0.7% along its normal", "values": {"valence_offset_eV": -1.55, "conduction_offset_eV": 3.28, "work_of_separation_J_per_m2": 0.25, "shortest_distance_across_A": 3.62, "interface_dipole_eV": -0.49, "alignment": "straddling (type I), with the lower conduction edge in BAs and the higher valence edge in BAs"}, "standard_errors": {}, "definitions": {"valence_offset_eV": "The film's valence edge less the substrate's.", "conduction_offset_eV": "The film's conduction edge less the substrate's.", "work_of_separation_J_per_m2": "The energy to part the interface into two relaxed slabs, with the film still strained.", "shortest_distance_across_A": "The shortest distance between an atom of the substrate and one of the film.", "interface_dipole_eV": "How far joining raises the film's levels against the substrate's, from where a common vacuum level puts them."}, "search": ["the learned potential PET-MAD, with D3's dispersion, relaxed 32 placings, and has a work of separation of 0.31 J/m² for this one", "BAs ends, before relaxing and in one cell of its face, in BAs, BAs at 1.7 Å", "CsCl ends, before relaxing and in one cell of its face, in CsCl, CsCl at 2.9 Å"], "other_endings": [], "bonding": "shortest distance across 3.62 Å (Cl–B, the film's atom first); contacts within 1.17 times their covalent radii and 0.7 Å of both atoms' shortest: Cs–As 6.2 per nm² at 3.76–4.18 Å", "structure": {"cell_A": [[3.38, 4.78, 0.0], [-6.761, 4.78, 0.0], [0.0, 0.0, 56.0]], "symbols": "B As B As B As B As B As B As B As B As B As B As B As B As B As B As B As B As B As B As B As B As B As B As B As B As B As B As B As B As B As B As B As B As B As B As B As B As B As B As B As B As B As B As Cs Cl Cs Cl Cs Cl Cs Cl Cs Cl Cs Cl Cs Cl Cs Cl Cs Cl Cs Cl Cs Cl Cs Cl Cs Cl Cs Cl", "substrate_atoms": 84, "positions_from_the_learned_potential_A": [[-1.69, 6.9, 7.12], [-3.38, 5.9, 6.59], [-3.38, 9.56, 8.42], [-5.07, 3.61, 8.44], [-1.69, 7.16, 10.14], [-3.38, 5.97, 10.12], [-3.38, 4.78, 11.81], [-1.69, 8.37, 11.81], [-1.69, 7.17, 13.5], [-3.38, 5.98, 13.5], [-3.38, 4.78, 15.19], [-5.07, 3.59, 15.19], [-1.69, 7.17, 16.88], [-3.38, 5.98, 16.88], [-3.38, 9.56, 18.57], [-5.07, 3.59, 18.57], [-1.69, 7.17, 20.26], [-3.38, 5.98, 20.26], [-3.38, 4.78, 21.95], [-5.07, 3.59, 21.95], [-1.69, 7.17, 23.64], [-3.38, 5.98, 23.64], [-3.38, 4.77, 25.32], [-1.69, 8.36, 25.33], [-1.7, 7.16, 27.03], [-3.38, 5.99, 27.02], [-3.38, 4.51, 28.36], [-1.69, 8.29, 28.85], [-5.07, 6.9, 7.12], [-0.0, 1.12, 6.59], [-0.0, 4.78, 8.42], [1.69, 3.61, 8.44], [-5.07, 7.16, 10.14], [0.0, 1.19, 10.12], [0.0, 0.0, 11.81], [1.69, 3.59, 11.81], [1.69, 2.39, 13.5], [0.0, 1.2, 13.5], [0.0, 0.0, 15.19], [1.69, 3.59, 15.19], [-5.07, 7.17, 16.88], [0.0, 1.2, 16.88], [-0.0, 4.78, 18.57], [1.69, 3.59, 18.57], [1.69, 2.39, 20.26], [0.0, 1.2, 20.26], [0.0, 0.0, 21.95], [1.69, 3.59, 21.95], [-5.07, 7.17, 23.64], [-0.0, 1.2, 23.64], [-3.38, 9.55, 25.32], [1.69, 3.58, 25.33], [-5.07, 7.16, 27.03], [0.0, 1.22, 27.02], [-3.38, 9.29, 28.34], [1.69, 3.5, 28.84], [-1.69, 2.12, 7.12], [-0.0, 5.9, 6.59], [-3.38, 4.78, 8.42], [-1.69, 3.61, 8.44], [-1.69, 2.38, 10.14], [0.0, 5.97, 10.12], [0.0, 4.78, 11.81], [-1.69, 3.59, 11.81], [-1.69, 2.39, 13.5], [0.0, 5.98, 13.5], [0.0, 4.78, 15.19], [-1.69, 3.59, 15.19], [-1.69, 2.39, 16.88], [0.0, 5.98, 16.88], [-3.38, 4.78, 18.57], [-1.69, 3.59, 18.57], [-1.69, 2.39, 20.26], [0.0, 5.98, 20.26], [0.0, 4.78, 21.95], [-1.69, 3.59, 21.95], [-1.69, 2.39, 23.64], [-0.0, 5.98, 23.64], [-0.0, 4.77, 25.32], [-1.69, 3.58, 25.33], [-1.69, 2.38, 27.03], [-0.0, 5.99, 27.03], [-0.01, 4.49, 28.35], [-1.7, 3.49, 28.87], [0.04, 5.95, 49.41], [-3.35, 4.75, 49.38], [-1.65, 3.56, 46.54], [-1.66, 7.14, 46.56], [0.03, 5.95, 43.65], [-3.35, 4.75, 43.65], [-1.66, 3.56, 40.78], [-1.66, 7.14, 40.78], [0.03, 5.95, 37.9], [-3.35, 4.75, 37.9], [-1.65, 3.57, 34.95], [-1.64, 7.14, 35.03], [0.05, 6.03, 31.97], [-3.33, 4.8, 32.16], [-3.34, 8.34, 49.41], [0.03, 2.36, 49.38], [-5.03, 5.95, 46.54], [1.72, 4.75, 46.56], [-3.35, 8.34, 43.65], [0.03, 2.36, 43.65], [-5.04, 5.95, 40.78], [1.72, 4.75, 40.78], [-3.35, 8.34, 37.9], [0.03, 2.36, 37.9], [-5.04, 5.94, 34.98], [1.71, 4.75, 35.06], [-3.37, 8.32, 32.22], [0.02, 2.32, 32.24]], "relaxed_positions_A": [[-1.69, 6.9, 7.12], [-3.38, 5.9, 6.59], [-3.38, 9.56, 8.42], [-5.07, 3.61, 8.44], [-1.69, 7.16, 10.14], [-3.38, 5.97, 10.12], [-3.38, 4.78, 11.81], [-1.69, 8.37, 11.81], [-1.69, 7.17, 13.5], [-3.38, 5.98, 13.5], [-3.38, 4.78, 15.19], [-5.07, 3.59, 15.19], [-1.69, 7.17, 16.88], [-3.38, 5.98, 16.88], [-3.38, 9.56, 18.57], [-5.07, 3.59, 18.57], [-1.69, 7.17, 20.26], [-3.38, 5.98, 20.26], [-3.38, 4.78, 21.95], [-5.07, 3.59, 21.95], [-1.69, 7.17, 23.64], [-3.38, 5.98, 23.64], [-3.38, 4.77, 25.32], [-1.69, 8.36, 25.34], [-1.7, 7.17, 27.03], [-3.38, 5.99, 27.03], [-3.37, 4.5, 28.38], [-1.69, 8.28, 28.87], [-5.07, 6.9, 7.12], [-0.0, 1.12, 6.59], [-0.0, 4.78, 8.42], [1.69, 3.61, 8.44], [-5.07, 7.16, 10.14], [0.0, 1.19, 10.12], [0.0, 0.0, 11.81], [1.69, 3.59, 11.81], [1.69, 2.39, 13.5], [0.0, 1.2, 13.5], [0.0, 0.0, 15.19], [1.69, 3.59, 15.19], [-5.07, 7.17, 16.88], [0.0, 1.2, 16.88], [0.0, 4.78, 18.57], [1.69, 3.59, 18.57], [1.69, 2.39, 20.26], [0.0, 1.2, 20.26], [0.0, 0.0, 21.95], [1.69, 3.59, 21.95], [-5.07, 7.17, 23.64], [0.0, 1.2, 23.64], [-3.38, 9.55, 25.32], [1.69, 3.58, 25.34], [-5.07, 7.16, 27.03], [0.0, 1.22, 27.02], [-3.38, 9.28, 28.33], [1.69, 3.49, 28.86], [-1.69, 2.12, 7.12], [-0.0, 5.9, 6.59], [-3.38, 4.78, 8.42], [-1.69, 3.61, 8.44], [-1.69, 2.38, 10.14], [0.0, 5.97, 10.12], [0.0, 4.78, 11.81], [-1.69, 3.59, 11.81], [-1.69, 2.39, 13.5], [0.0, 5.98, 13.5], [0.0, 4.78, 15.19], [-1.69, 3.59, 15.19], [-1.69, 2.39, 16.88], [0.0, 5.98, 16.88], [-3.38, 4.78, 18.57], [-1.69, 3.59, 18.57], [-1.69, 2.39, 20.26], [0.0, 5.98, 20.26], [0.0, 4.78, 21.95], [-1.69, 3.59, 21.95], [-1.69, 2.39, 23.64], [0.0, 5.98, 23.64], [-0.0, 4.77, 25.32], [-1.69, 3.58, 25.34], [-1.69, 2.39, 27.04], [-0.0, 5.99, 27.03], [-0.01, 4.48, 28.34], [-1.69, 3.48, 28.9], [0.04, 5.95, 49.32], [-3.35, 4.75, 49.29], [-1.65, 3.57, 46.45], [-1.66, 7.15, 46.47], [0.03, 5.95, 43.56], [-3.35, 4.76, 43.56], [-1.66, 3.56, 40.69], [-1.66, 7.15, 40.69], [0.03, 5.95, 37.81], [-3.35, 4.76, 37.81], [-1.66, 3.57, 34.92], [-1.64, 7.14, 34.93], [0.05, 6.0, 32.02], [-3.34, 4.81, 31.98], [-3.34, 8.34, 49.32], [0.03, 2.36, 49.29], [-5.03, 5.96, 46.45], [1.72, 4.76, 46.47], [-3.35, 8.34, 43.56], [0.03, 2.37, 43.56], [-5.04, 5.95, 40.69], [1.72, 4.76, 40.69], [-3.35, 8.34, 37.81], [0.03, 2.37, 37.81], [-5.04, 5.94, 34.95], [1.7, 4.77, 34.96], [-3.38, 8.32, 32.22], [0.01, 2.33, 32.17]], "largest_force_eV_per_A": 0.016}, "run_times": ["structure search with the learned potential PET-MAD and D3 (112 atoms): 366 s on 16 vCPUs (AMD EPYC).", "r²SCAN+rVV10 potentials and edges of a bulk crystal in our DFT code, 2 runs (2 atoms): 4 to 5 s each on 16 vCPUs (AMD EPYC).", "HSE06 band edges of a bulk crystal in our DFT code, 2 runs (2 atoms): 5 to 8 s each on 16 vCPUs (AMD EPYC, Intel Xeon).", "r²SCAN+rVV10 relaxation of a slab in our DFT code, 3 runs (28 to 112 atoms): 29 to 160 s each on 16 vCPUs (AMD EPYC, Intel Xeon).", "r²SCAN+rVV10 single point of a slab in our DFT code, 3 runs (28 to 112 atoms): 13 to 193 s each on 16 vCPUs (AMD EPYC, Intel Xeon)."]}